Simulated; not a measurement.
{"material": "P-3m1 Li₂CeN₂(0001) on R3m InSe(0001)", "family": "junctions of semiconductors and insulators", "design": {"substrate": "InSe R3m", "film": "Li2CeN2", "fit": 1}, "method": "One abrupt interface between two stoichiometric slabs in vacuum, at 0 K, with the film strained to the substrate. Indices are on the axes of each space group's standard setting. Each crystal was relaxed beforehand in r²SCAN+rVV10 in VASP. The learned potential PET-MAD ranked its faces and endings, and with D3 chose the arrangement, and but for magnetic metals and some other magnets set the film's thinning and inner displacements and each slab's far face, which DFT holds as they are. r²SCAN+rVV10 in our DFT code (PAW, 480 eV, dipole correction) relaxed up to 6 Å on each side of the interface, and the same atoms of each slab alone, for up to three pairs of endings. The values are those of the pair with the highest work of separation less the cost of its two cuts, which is the potential's less what the bare slabs gain in DFT. Band edges are those of the unstrained bulk crystals in HSE06, plus any spin–orbit shift from r²SCAN in VASP, lined up by the atoms' potentials in each slab's middle, and followed to the interface along any field there.", "check_against_measurements": {"summary": "The valence offsets were compared with published measurements on 103 pairs, whatever face was measured, and the conduction offsets on 40, many of them derived from measured gaps. They were 0.91 and 0.93 eV off (root mean square). Half of the valence offsets were within 0.38 eV, but 19 missed by over 1 eV, and the worst by 3.9 eV. Sorted afterwards, those with a face that is said to be made neutral by a partly filled plane, or with a warning of a field, did no better than predicting no change, and those with a gap of over 6 eV were about 1.2 eV off. The work and the dipole are unchecked. About a fifth of the library was added after this comparison: most of its magnets, ordered alloys and semimetals, every crystal of over 24 atoms, and those with Pr, Nd or a noble gas.", "properties": {"valence offset": {"bar": "missed, with a mean error in a change of 0.92 eV, against a bar of 0.35 and 1.76 for predicting no change", "least_change_taken_as_resolved": "0.95 eV"}, "conduction offset": {"bar": "missed, with a mean error in a change of 0.70 eV, against a bar of 0.35 and 1.42 for predicting no change", "least_change_taken_as_resolved": "0.95 eV"}}}, "known_limit": "Our DFT code often warns that a k-mesh, which is shifted off Γ, lacks the crystal's symmetry. For 107 bulk crystals with that warning, the HSE06 gaps were within 0.1 eV of VASP's. Its effect on the slabs is untested.", "warnings": ["Nothing tests how far the two crystals would react in time, or whether this interface could be grown. Other faces, endings or oxygen contents can give very different values."], "caution": "Some of these results are doubtful; see the notes after them.", "substrate": {"formula": "InSe", "space_group": "R3m", "lattice_lengths_A": [4.022, 4.022, 25.297], "face": "(0001)", "cells_in_the_ending": 1, "outer_planes_before_relaxing": "Se, In at 1.3 Å", "on_the_relaxed_bare_face": "each element's outermost atom lies at a depth of 0.0 Å for Se and 1.3 Å for In", "hse06_gap_eV": 1.12, "r2scan_rvv10_gap_without_spin_orbit_coupling_eV": 0.8, "spin_orbit_coupling_included": true, "bare_ionisation_energy_eV": 5.68, "bare_electron_affinity_eV": 4.55}, "film": {"formula": "Li2CeN2", "space_group": "P-3m1", "lattice_lengths_A": [3.569, 3.569, 5.428], "face": "(0001)", "cells_in_the_ending": 1, "outer_planes_before_relaxing": "Li, N at 0.9 Å, Ce at 2.1 Å", "on_the_relaxed_bare_face": "each element's outermost atom lies at a depth of 0.0 Å for Li, 0.9 Å for N and 2.2 Å for Ce", "note": "The lattice lengths are the unstrained crystal's, and the bare levels the strained film's.", "hse06_gap_eV": 2.68, "r2scan_rvv10_gap_without_spin_orbit_coupling_eV": 1.44, "spin_orbit_coupling_included": true, "bare_ionisation_energy_eV": 3.12, "bare_electron_affinity_eV": 0.44}, "fit": "4 cells of Li₂CeN₂(0001) on 3 of InSe(0001), with [2-1-10] along [10-10], in 42.0 Å² and 136 atoms; the film is strained by −2.4% and −2.4% in the plane and +1.6% along its normal", "values": {"valence_offset_eV": 0.9, "conduction_offset_eV": 2.45, "work_of_separation_J_per_m2": 0.4, "shortest_distance_across_A": 2.62, "interface_dipole_eV": -1.66, "alignment": "staggered (type II), with the lower conduction edge in InSe and the higher valence edge in Li₂CeN₂"}, "standard_errors": {"valence_offset_eV": 0.2, "conduction_offset_eV": 0.2, "interface_dipole_eV": 0.2}, "definitions": {"valence_offset_eV": "The film's valence edge less the substrate's.", "conduction_offset_eV": "The film's conduction edge less the substrate's.", "work_of_separation_J_per_m2": "The energy to part the interface into two relaxed slabs, with the film still strained.", "shortest_distance_across_A": "The shortest distance between an atom of the substrate and one of the film.", "interface_dipole_eV": "How far joining raises the film's levels against the substrate's, from where a common vacuum level puts them.", "standard_errors": "Rough allowances for tied endings, a field in a slab, charge in r²SCAN's bands or a semimetal's gap on the k-mesh. They aren't statistical, and leave out the method's own error."}, "search": ["the learned potential PET-MAD, with D3's dispersion, relaxed 32 placings, and has a work of separation of 0.89 J/m² for this one", "InSe ends, before relaxing and in one cell of its face, in Se, In at 1.3 Å", "Li₂CeN₂ ends, before relaxing and in one cell of its face, in Li, N at 0.9 Å, Ce at 2.1 Å"], "other_endings": [], "bonding": "shortest distance across 2.62 Å (Li–Se, the film's atom first); contacts within 1.17 times their covalent radii and 0.7 Å of both atoms' shortest: Li–Se 4.8 per nm² at 2.62–2.90 Å", "structure": {"cell_A": [[0.0, 6.966, 0.0], [-6.033, -3.483, 0.0], [0.0, 0.0, 64.0]], "symbols": "Se In In Se Se In In Se Se In In Se Se In In Se Se In In Se Se In In Se Se In In Se Se In In Se Se In In Se Li N Ce N Li Li N Ce N Li Li N Ce N Li Li N Ce N Li Li N Ce N Li Li N Ce N Li Li N Ce N Li Li N Ce N Li Li N Ce N Li Li N Ce N Li Li N Ce N Li Li N Ce N Li Li N Ce N Li Li N Ce N Li Li N Ce N Li Li N Ce N Li Li N Ce N Li Li N Ce N Li Li N Ce N Li Li N Ce N Li", "substrate_atoms": 36, "positions_from_the_learned_potential_A": [[-2.01, 3.49, 6.52], [-4.02, 2.33, 7.79], [-4.02, 2.32, 10.59], [-0.0, 0.0, 11.86], [-4.02, 2.32, 14.96], [-2.01, 1.16, 16.23], [-2.01, 1.16, 19.02], [-4.02, 2.32, 20.29], [-2.01, 1.16, 23.4], [-4.02, -0.01, 24.64], [-5.98, 3.47, 27.45], [-1.98, 1.12, 28.81], [-4.02, 0.01, 6.52], [-6.03, -1.15, 7.79], [-0.0, 2.32, 10.59], [-2.01, 3.48, 11.86], [-0.0, 2.32, 14.96], [-4.02, -2.32, 16.23], [-4.02, -2.32, 19.02], [0.0, 2.32, 20.29], [-4.02, -2.32, 23.4], [-6.03, -3.48, 24.65], [-2.02, 3.44, 27.46], [-4.0, 4.62, 28.86], [-6.03, -3.48, 6.52], [-2.01, -1.15, 7.79], [-2.01, -1.16, 10.59], [-4.02, 0.0, 11.86], [-2.01, -1.16, 14.96], [-6.03, 1.16, 16.23], [0.0, 4.64, 19.02], [-2.01, -1.16, 20.29], [-0.0, 4.64, 23.4], [-2.01, 3.48, 24.64], [-3.96, -0.06, 27.44], [-6.0, 1.12, 28.71], [-1.74, 5.02, 57.48], [-2.75, -0.21, 56.61], [-3.75, -1.94, 55.33], [-1.74, 5.02, 54.06], [-2.75, -0.2, 53.16], [-1.74, 5.03, 52.06], [-2.75, -0.2, 51.15], [-3.75, -1.94, 49.88], [-1.74, 5.03, 48.61], [-2.75, -0.2, 47.71], [-1.74, 5.03, 46.54], [-2.75, -0.2, 45.64], [-3.75, -1.94, 44.37], [-1.74, 5.03, 43.1], [-2.75, -0.2, 42.2], [-1.74, 5.03, 41.03], [-2.75, -0.2, 40.13], [-3.75, -1.94, 38.86], [-1.74, 5.03, 37.59], [-2.75, -0.2, 36.68], [-1.74, 5.02, 35.57], [-2.74, -0.2, 34.69], [-3.75, -1.93, 33.4], [-1.74, 5.03, 32.19], [-2.74, -0.18, 31.13], [-1.74, 1.54, 57.48], [-2.75, 3.28, 56.61], [-3.75, 1.54, 55.33], [-1.74, 1.54, 54.06], [-2.75, 3.28, 53.16], [-1.74, 1.54, 52.06], [-2.75, 3.28, 51.15], [-3.75, 1.54, 49.88], [-1.74, 1.54, 48.61], [-2.75, 3.28, 47.71], [-1.74, 1.54, 46.54], [-2.75, 3.28, 45.64], [-3.75, 1.54, 44.37], [-1.74, 1.54, 43.1], [-2.75, 3.28, 42.2], [-1.74, 1.54, 41.03], [-2.75, 3.28, 40.13], [-3.75, 1.54, 38.86], [-1.74, 1.54, 37.59], [-2.75, 3.28, 36.68], [-1.74, 1.55, 35.57], [-2.74, 3.29, 34.69], [-3.75, 1.55, 33.41], [-1.74, 1.55, 32.23], [-2.78, 3.31, 31.13], [-4.76, 3.28, 57.48], [-5.77, -1.95, 56.61], [-0.73, -0.2, 55.33], [-4.76, 3.28, 54.06], [-5.76, -1.94, 53.16], [-4.76, 3.28, 52.06], [-5.76, -1.94, 51.15], [-0.73, -0.2, 49.88], [-4.76, 3.28, 48.61], [-5.76, -1.94, 47.71], [-4.76, 3.28, 46.54], [-5.76, -1.94, 45.64], [-0.73, -0.2, 44.37], [-4.76, 3.28, 43.1], [-5.76, -1.94, 42.2], [-4.76, 3.28, 41.03], [-5.76, -1.94, 40.13], [-0.73, -0.2, 38.86], [-4.76, 3.28, 37.59], [-5.76, -1.94, 36.68], [-4.75, 3.29, 35.57], [-5.76, -1.94, 34.68], [-0.73, -0.19, 33.41], [-4.76, 3.28, 32.2], [-5.72, -1.95, 31.12], [-4.76, -0.2, 57.48], [-5.77, 1.54, 56.61], [-0.73, 3.28, 55.33], [-4.76, -0.2, 54.06], [-5.76, 1.54, 53.16], [-4.76, -0.2, 52.06], [-5.76, 1.54, 51.15], [-0.73, 3.28, 49.88], [-4.76, -0.2, 48.61], [-5.76, 1.54, 47.71], [-4.76, -0.2, 46.54], [-5.76, 1.54, 45.64], [-0.73, 3.28, 44.37], [-4.76, -0.2, 43.1], [-5.76, 1.54, 42.2], [-4.76, -0.2, 41.03], [-5.76, 1.54, 40.13], [-0.73, 3.28, 38.86], [-4.76, -0.2, 37.59], [-5.76, 1.54, 36.68], [-4.76, -0.2, 35.57], [-5.76, 1.54, 34.68], [-0.73, 3.29, 33.4], [-4.75, -0.2, 32.19], [-5.76, 1.55, 31.2]], "relaxed_positions_A": [[-2.01, 3.49, 6.52], [-4.02, 2.33, 7.79], [-4.02, 2.32, 10.59], [0.0, 0.0, 11.86], [-4.02, 2.32, 14.96], [-2.01, 1.16, 16.23], [-2.01, 1.16, 19.02], [-4.02, 2.32, 20.29], [-2.01, 1.16, 23.4], [-4.02, -0.0, 24.65], [-6.02, 3.49, 27.44], [-2.0, 1.15, 28.77], [-4.02, 0.01, 6.52], [-6.03, -1.15, 7.79], [0.0, 2.32, 10.59], [-2.01, 3.48, 11.86], [0.0, 2.32, 14.96], [-4.02, -2.32, 16.23], [-4.02, -2.32, 19.02], [0.0, 2.32, 20.29], [-4.02, -2.32, 23.4], [-6.03, -3.48, 24.65], [-2.04, 3.46, 27.44], [-4.02, 4.64, 28.78], [-6.03, -3.48, 6.52], [-2.01, -1.15, 7.79], [-2.01, -1.16, 10.59], [-4.02, 0.0, 11.86], [-2.01, -1.16, 14.96], [-6.03, 1.16, 16.23], [0.0, 4.64, 19.02], [-2.01, -1.16, 20.29], [0.0, 4.64, 23.4], [-2.01, 3.48, 24.65], [-3.98, -0.03, 27.43], [-6.02, 1.14, 28.66], [-1.74, 5.03, 57.57], [-2.75, -0.2, 56.7], [-3.74, -1.93, 55.42], [-1.74, 5.03, 54.15], [-2.74, -0.19, 53.25], [-1.74, 5.03, 52.15], [-2.74, -0.19, 51.24], [-3.75, -1.93, 49.97], [-1.74, 5.03, 48.7], [-2.74, -0.19, 47.8], [-1.74, 5.03, 46.63], [-2.74, -0.19, 45.73], [-3.75, -1.93, 44.46], [-1.74, 5.03, 43.19], [-2.74, -0.19, 42.29], [-1.74, 5.03, 41.12], [-2.74, -0.19, 40.22], [-3.75, -1.93, 38.95], [-1.74, 5.03, 37.68], [-2.74, -0.19, 36.77], [-1.74, 5.03, 35.61], [-2.74, -0.19, 34.72], [-3.75, -1.93, 33.44], [-1.74, 5.04, 32.17], [-2.75, -0.2, 31.22], [-1.74, 1.54, 57.57], [-2.75, 3.28, 56.7], [-3.74, 1.55, 55.42], [-1.74, 1.55, 54.15], [-2.74, 3.29, 53.25], [-1.74, 1.55, 52.15], [-2.74, 3.29, 51.24], [-3.75, 1.55, 49.97], [-1.74, 1.55, 48.7], [-2.74, 3.29, 47.8], [-1.74, 1.55, 46.63], [-2.74, 3.29, 45.73], [-3.75, 1.55, 44.46], [-1.74, 1.55, 43.19], [-2.74, 3.29, 42.29], [-1.74, 1.55, 41.12], [-2.74, 3.29, 40.22], [-3.75, 1.55, 38.95], [-1.74, 1.55, 37.68], [-2.74, 3.29, 36.77], [-1.74, 1.55, 35.61], [-2.74, 3.29, 34.72], [-3.75, 1.55, 33.43], [-1.73, 1.56, 32.19], [-2.76, 3.31, 31.23], [-4.75, 3.29, 57.57], [-5.76, -1.94, 56.7], [-0.73, -0.19, 55.42], [-4.75, 3.29, 54.15], [-5.76, -1.94, 53.25], [-4.75, 3.29, 52.15], [-5.76, -1.93, 51.24], [-0.73, -0.19, 49.97], [-4.75, 3.29, 48.7], [-5.76, -1.93, 47.8], [-4.75, 3.29, 46.63], [-5.76, -1.93, 45.73], [-0.73, -0.19, 44.46], [-4.75, 3.29, 43.19], [-5.76, -1.93, 42.29], [-4.75, 3.29, 41.12], [-5.76, -1.93, 40.22], [-0.73, -0.19, 38.95], [-4.75, 3.29, 37.68], [-5.76, -1.93, 36.77], [-4.75, 3.29, 35.61], [-5.76, -1.93, 34.72], [-0.73, -0.19, 33.43], [-4.76, 3.29, 32.17], [-5.74, -1.93, 31.22], [-4.75, -0.2, 57.57], [-5.76, 1.54, 56.7], [-0.73, 3.29, 55.42], [-4.75, -0.2, 54.15], [-5.76, 1.55, 53.25], [-4.75, -0.19, 52.15], [-5.76, 1.55, 51.24], [-0.73, 3.29, 49.97], [-4.75, -0.19, 48.7], [-5.76, 1.55, 47.8], [-4.75, -0.19, 46.63], [-5.76, 1.55, 45.73], [-0.73, 3.29, 44.46], [-4.75, -0.19, 43.19], [-5.76, 1.55, 42.29], [-4.75, -0.19, 41.12], [-5.76, 1.55, 40.22], [-0.73, 3.29, 38.95], [-4.75, -0.19, 37.68], [-5.76, 1.55, 36.77], [-4.76, -0.19, 35.61], [-5.76, 1.55, 34.72], [-0.73, 3.29, 33.43], [-4.75, -0.19, 32.17], [-5.76, 1.54, 31.24]], "largest_force_eV_per_A": 0.014}, "notes_on_the_results": {"warnings": ["The slab of InSe carries a field, by which its levels are put 0.15 eV lower at the interface than in its middle. The values are less sure for that.", "In r²SCAN's narrower gaps the two crystals' bands overlap, so charge that passes between them may make the offsets too small."]}, "run_times": ["structure search with the learned potential PET-MAD and D3 (136 atoms): 128 s on 16 vCPUs (AMD EPYC).", "r²SCAN+rVV10 potentials and edges of a bulk crystal in our DFT code (4 atoms): 8 s on 16 vCPUs (Intel Xeon).", "HSE06 band edges of a bulk crystal in our DFT code (4 atoms): 13 s on 16 vCPUs (AMD EPYC).", "r²SCAN+rVV10 potentials and edges of a bulk crystal in our DFT code (5 atoms): 5 s on 16 vCPUs (Intel Xeon).", "HSE06 band edges of a bulk crystal in our DFT code (5 atoms): 19 s on 16 vCPUs (AMD EPYC).", "r²SCAN+rVV10 relaxation of a slab in our DFT code, 2 runs (100 to 136 atoms): 1,239 to 4,463 s each on 16 vCPUs (AMD EPYC).", "r²SCAN+rVV10 single point of a slab in our DFT code, 2 runs (100 to 136 atoms): 500 to 1,547 s each on 16 vCPUs (AMD EPYC).", "r²SCAN+rVV10 relaxation of a slab in our DFT code (36 atoms): 35 s on 16 vCPUs (AMD EPYC).", "r²SCAN+rVV10 single point of a slab in our DFT code (36 atoms): 28 s on 16 vCPUs (AMD EPYC)."]}